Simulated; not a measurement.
{"property": "nucleation of a metal on a surface: a small cluster, flat against heaped", "metal": "Cu", "atoms": 2, "substrate": "bare Si₀.₅Ge₀.₅(100), with buckled dimers (p(2×2))", "series": ["Cu clusters on bare Si₀.₅Ge₀.₅(100), with buckled dimers (p(2×2)), by the number of atoms", "Clusters of 2 atoms on bare Si₀.₅Ge₀.₅(100), with buckled dimers (p(2×2)), by the metal", "Clusters of 2 Cu atoms, by the substrate"], "slab": "The slab was cut from the bulk crystal, with 7 atomic layers and an H-capped back. The lowest 2 layers and their H are held. Its cell has 72 atoms. The alloy is one random arrangement, with each layer half Ge and every dimer Si–Ge, whereas Ge gathers at a real face.", "method": "Plane-wave PAW DFT, with a dipole correction, a 2×2 k-mesh shifted off Γ and 0.03 eV of Gaussian smearing, from which the energies are extrapolated to none. r²SCAN+rVV10 (cutoff 510 eV) chose the structures. PBEsol (510 eV) and rev-vdW-DF2 (510 eV) relaxed those again wherever they give a value, with no wider search. All are on r²SCAN+rVV10's lattice. HSE06+D3(BJ) (510 eV) gives single points on r²SCAN+rVV10's structures. In the DFT code each final energy had a search for lower electronic states with collinear spins, which doesn't try every magnetic order. There is no spin–orbit, zero-point or thermal term, and no vibrations were calculated. The free atom is in each method's lowest state, which needn't be the real atom's.", "search": "The learned potentials PET-MAD-S v1.6.0 and PET-OMat-S v1.0.0 (with D3) and a third one relaxed 350 random, grown and altered starts, and any that split or came within 4.3 Å of its periodic image was dropped. r²SCAN+rVV10 at 450 eV on a 1×1 k-mesh shifted off Γ began to relax 17 of their low structures, and went on with 6, of which 4 had the full settings. A potential also chose some of the relaxations' steps, but every structure here ends on DFT's own forces (at most 0.06 eV/Å, or 0.08 in the other relaxed methods).", "definitions": "A cluster is heaped if an atom sits on top of others, or stands over 1.2 Å above one and clearly further from the slab, so an upright one counts. Any other is called flat, and can be tilted, puckered or even three-dimensional. Either may be a saddle. One under which a bond of the slab has parted counts apart, as reacted. Reactions, alloying and defects weren't searched for. But for their difference, the energies are of the lower of flat and heaped, and a positive binding is a gain.", "known_errors": "This method missed our own marks against measurements. In r²SCAN+rVV10, dimers' binding on metals had a median error of 47% (0.09 eV; always guessing the measured median gives 34%), too strong in 6 of 14, with the right sign in 10 of 11 changes over 0.1 eV. Lone atoms' binding, nearly all on metals, had a median error of 26% (0.53 eV; always guessing the measured median gives 15%), too strong in 21 of 26, with the right sign in 48 of 62 changes over 0.1 eV. Whether the flat cluster of six is the lower gave the observed wetting in 50 of 59 pairs, and wrongly said 'wets' in 9 and 'does not wet' in 0, while guessing that metals alone are wetted gets 50. No nitride, silica or passivated face was among these. A search of twice the effort from another seed, on 25 random pairs of this sort, ended over 0.1 eV lower for 8 of 129 structures and as much higher for 1 (by at most 1.2 eV, or 11% of that one's binding against free atoms). It found 6 forms that the first hadn't, and missed 3. With a denser mesh (and a metal one layer thicker) or a wider sheet, the binding per atom of 12 clusters of four against free atoms moved by at most 0.09 eV (2%). Heaped less flat moved by at most 0.11 eV (10% of its mean size), but for one case whose new search missed the lowest heap, by 2.0 eV.", "doubts": ["Some of these results are doubtful; see the notes after them."], "note": "Its heaped form reaches 2.4 Å deeper than the flat one, into the surface or a hollow of it, and so isn't a mound on top.", "energies_eV": {"heaped less flat, for the whole cluster (positive if flat is lower)": {"r²SCAN+rVV10": 0.1, "PBEsol": -0.04, "rev-vdW-DF2": 0.11, "HSE06+D3(BJ)": 0.1}, "binding per atom, against lone adatoms": {"r²SCAN+rVV10": 0.27, "PBEsol": 0.38, "rev-vdW-DF2": 0.43, "HSE06+D3(BJ)": 0.36}, "binding of the last atom, against a lone adatom": {"r²SCAN+rVV10": 0.53, "PBEsol": 0.76, "rev-vdW-DF2": 0.87, "HSE06+D3(BJ)": 0.72}, "energy per atom over the bulk metal": {"r²SCAN+rVV10": 0.79, "PBEsol": 0.77, "rev-vdW-DF2": 0.7}, "binding per atom, against free atoms": {"r²SCAN+rVV10": 3.34, "PBEsol": 3.3, "rev-vdW-DF2": 2.9, "HSE06+D3(BJ)": 2.91}}, "agreement_on_the_sign": {"heaped less flat, for the whole cluster (positive if flat is lower)": "too close to tell, as a value is within 0.05 eV of zero", "binding per atom, against lone adatoms": "all 4 methods agree"}, "structures_in_r²SCAN+rVV10": {"surface_cell_ang": [[11.07, 0.0], [0.0, 11.07]], "flat": {"shape": "a line", "raised_atoms": 0, "distances_between_neighbours_ang": [2.39], "each_atom's_nearest_in_the_slab_ang": ["Si 2.42, Ge 2.49", "Si 2.28, Ge 2.32, Si 2.46"], "heights_over_the_clean_slab's_highest_atom_but_H_ang": [0.38, 0.62], "largest_move_of_a_slab_atom_but_H_ang": 0.72, "bader_charge_e": 0.12, "atoms'_Hirshfeld_moments_muB": [0.0, 0.0], "moment_of_the_cell_muB": 0.0, "highest_filled_and_lowest_empty_level_on_the_mesh_from_the_vacuum_eV": [-5.12, -4.51], "binding_within_the_cluster_lifted_off_and_frozen_eV": 2.1, "binding_of_that_frozen_cluster_to_the_slab_eV": 4.59, "distance_to_its_periodic_image_ang": 8.7, "atoms_from_its_middle_ang": ["Cu 1.19 0.08 -0.12", "Cu -1.19 -0.08 0.12"], "nearest_slab_atoms_ang": ["Si -0.35 1.75 -0.94", "Ge -3.25 -0.74 -0.72", "Si -1.48 0.19 -2.31", "Ge 2.95 -1.59 -0.68"]}, "heaped": {"shape": "a line", "raised_atoms": 1, "distances_between_neighbours_ang": [2.53], "each_atom's_nearest_in_the_slab_ang": ["Si 2.33, Ge 2.46", "Si 2.35, Si 2.38, Si 2.40, Ge 2.47, Ge 2.50, Ge 2.52"], "heights_over_the_clean_slab's_highest_atom_but_H_ang": [0.43, -2.0], "largest_move_of_a_slab_atom_but_H_ang": 0.95, "bader_charge_e": 0.09, "atoms'_Hirshfeld_moments_muB": [0.0, 0.0], "moment_of_the_cell_muB": 0.0, "highest_filled_and_lowest_empty_level_on_the_mesh_from_the_vacuum_eV": [-5.06, -4.54], "binding_within_the_cluster_lifted_off_and_frozen_eV": 1.89, "binding_of_that_frozen_cluster_to_the_slab_eV": 4.69, "distance_to_its_periodic_image_ang": 10.8, "atoms_from_its_middle_ang": ["Cu 0.24 -0.27 1.21", "Cu -0.24 0.27 -1.21"], "nearest_slab_atoms_ang": ["Si -1.32 1.34 0.58", "Si -1.15 -1.72 -2.14", "Si -2.56 -0.20 -0.87", "Ge 1.92 -1.94 0.58", "Ge 1.86 1.20 -2.13", "Ge 0.32 2.66 -0.75", "Ge 0.31 -0.27 -3.61"]}}, "states_in_HSE06+D3(BJ)": {"flat": {"moment_of_the_cell_muB": 0.0, "highest_filled_and_lowest_empty_level_on_the_mesh_from_the_vacuum_eV": [-5.2, -4.28]}, "heaped": {"moment_of_the_cell_muB": 0.0, "highest_filled_and_lowest_empty_level_on_the_mesh_from_the_vacuum_eV": [-5.2, -4.34]}, "clean slab": {"band_edges_from_the_vacuum_on_a_2x2_mesh_through_Gamma_eV": [-5.41, -4.6]}, "D3's_part_of_heaped_less_flat_which_can_jump_with_coordination_eV": -0.21}, "lone_adatom": {"binding_against_the_free_atom_eV": {"r²SCAN+rVV10": 3.08, "PBEsol": 2.92, "rev-vdW-DF2": 2.46, "HSE06+D3(BJ)": 2.55}, "in_r²SCAN+rVV10": {"each_atom's_nearest_in_the_slab_ang": ["Si 2.21, Ge 2.31, Si 2.46"], "heights_over_the_clean_slab's_highest_atom_but_H_ang": [0.69], "largest_move_of_a_slab_atom_but_H_ang": 0.65, "bader_charge_e": -0.01, "atoms'_Hirshfeld_moments_muB": [0.0], "moment_of_the_cell_muB": 1.0, "highest_filled_and_lowest_empty_level_on_the_mesh_from_the_vacuum_eV": [-5.02, -4.52]}}, "free_atom's_unpaired_electrons": {"r²SCAN+rVV10": 1.0, "PBEsol": 1.0, "rev-vdW-DF2": 1.0, "HSE06+D3(BJ)": 1.0}, "bulk_metal_cohesive_energy_eV": {"r²SCAN+rVV10": 4.14, "PBEsol": 4.08, "rev-vdW-DF2": 3.6}, "clean_slab_in_r²SCAN+rVV10": {"band_edges_from_the_vacuum_on_a_2x2_mesh_through_Gamma_eV": [-5.27, -4.82]}, "notes_on_the_results": {"doubts": ["An atom of the heaped cluster lies 2.0 Å below the slab's highest atom but H, and so in the surface or a hollow of it.", "The program questioned the state or energy of the flat cluster in HSE06+D3(BJ) (dispersion_reference_change), the heaped cluster in HSE06+D3(BJ) (dispersion_reference_change) and the clean slab in HSE06+D3(BJ) (dispersion_reference_change)."]}, "run_times": ["relaxations with a learned potential, and not DFT, 6 runs (73 to 74 atoms): 1 to 6 s each on one shared H100.", "search for a cluster's structures on the learned potential PET-MAD-S v1.6.0, 2 runs (73 to 74 atoms): 190 to 259 s each on 8 vCPUs (AMD EPYC, Intel Xeon).", "search for a cluster's structures on the learned potential PET-OMat-S v1.0.0, 2 runs (73 to 74 atoms): 76 to 157 s each on 8 vCPUs (Intel Xeon).", "r²SCAN+rVV10 points of a first look at a cluster, in the DFT code, 11 runs (73 to 74 atoms): 80 to 379 s each on 8 vCPUs (AMD EPYC, AMD EPYC 9755, Intel Xeon).", "r²SCAN+rVV10 points of a first look at a cluster (first steps chosen on PET-MAD-S v1.6.0, corrected to them), in the DFT code, 5 runs (73 to 74 atoms): 112 to 233 s each on 8 vCPUs (AMD EPYC, AMD EPYC 9755, Intel Xeon).", "r²SCAN+rVV10 points of a first look at a cluster (first steps chosen on PET-OMat-S v1.0.0, corrected to them), in the DFT code, 10 runs (73 to 74 atoms): 90 to 309 s each on 8 vCPUs (AMD EPYC, AMD EPYC 9755, Intel Xeon).", "r²SCAN+rVV10 points that relax a cluster (first steps chosen on PET-OMat-S v1.0.0, corrected to them), in the DFT code, 6 runs (73 to 74 atoms): 31 to 161 s each on 8 vCPUs (AMD EPYC, AMD EPYC 9755, Intel Xeon).", "r²SCAN+rVV10 points that relax a cluster, in the DFT code, 3 runs (73 to 74 atoms): 51 to 164 s each on 8 vCPUs (AMD EPYC).", "r²SCAN+rVV10 points that relax a cluster, with the search for lower states (first steps chosen on PET-OMat-S v1.0.0, corrected to them), in the DFT code, 6 runs (73 to 74 atoms): 231 to 577 s each on 16 vCPUs (AMD EPYC, AMD EPYC 9755, Intel Xeon).", "PBEsol points that relax a cluster, with the search for lower states (first steps chosen on PET-OMat-S v1.0.0, corrected to them), in the DFT code, 3 runs (73 to 74 atoms): 111 to 419 s each on 16 vCPUs (AMD EPYC, Intel Xeon).", "rev-vdW-DF2 points that relax a cluster, with the search for lower states (first steps chosen on PET-OMat-S v1.0.0, corrected to them), in the DFT code, 3 runs (73 to 74 atoms): 147 to 253 s each on 16 vCPUs (AMD EPYC).", "HSE06+D3(BJ) single point of a cluster on its slab, with the search for lower states, in the DFT code, 3 runs (73 to 74 atoms): 39 to 44 s each on one H100.", "r²SCAN+rVV10 single points of a cluster lifted off its slab, with the search for lower states, in the DFT code, 2 runs (2 atoms): 34 to 35 s each on 8 vCPUs (AMD EPYC, AMD EPYC 9755).", "r²SCAN+rVV10 relaxation of a clean slab (72 atoms): 139 s on 16 vCPUs (AMD EPYC).", "test of whether clusters break a slab's bonds, on the learned potential PET-MAD-S v1.6.0 (76 atoms): 108 s on 4 vCPUs (Intel Xeon).", "test of whether clusters break a slab's bonds, on the learned potential PET-OMat-S v1.0.0 (76 atoms): 81 s on 4 vCPUs (Intel Xeon).", "drawing of a cluster's random starts, 14 runs (73 to 78 atoms): 2 to 4 s each on 4 vCPUs (AMD EPYC, Intel Xeon).", "r²SCAN+rVV10 points that relax a cluster (first steps chosen on PET-MAD-S v1.6.0, corrected to them), in the DFT code (73 atoms): 77 s on 8 vCPUs (Intel Xeon).", "PBEsol relaxation of a clean slab, 2 runs (72 atoms): 73 to 174 s each on 16 vCPUs (AMD EPYC, Intel Xeon 6975P-C).", "rev-vdW-DF2 relaxation of a clean slab, 2 runs (72 atoms): 48 to 114 s each on 16 vCPUs (AMD EPYC).", "r²SCAN+rVV10 single point of a clean slab, with the search for lower states, in the DFT code (72 atoms): 345 s on 16 vCPUs (Intel Xeon).", "r²SCAN+rVV10 states of a free atom in the DFT code (1 atoms): 30 s on 8 vCPUs (AMD EPYC).", "r²SCAN+rVV10 relaxation of a bulk metal in the DFT code (1 atoms): 10 s on 8 vCPUs (AMD EPYC).", "r²SCAN+rVV10 single point of a clean slab, for its band edges, in the DFT code (72 atoms): 17 s on 32 vCPUs (Intel Xeon).", "PBEsol single point of a clean slab, with the search for lower states, in the DFT code (72 atoms): 127 s on 16 vCPUs (Intel Xeon).", "PBEsol states of a free atom in the DFT code (1 atoms): 11 s on 8 vCPUs (AMD EPYC).", "PBEsol relaxation of a bulk metal in the DFT code (1 atoms): 8 s on 8 vCPUs (AMD EPYC).", "rev-vdW-DF2 single point of a clean slab, with the search for lower states, in the DFT code (72 atoms): 107 s on 16 vCPUs (AMD EPYC).", "rev-vdW-DF2 states of a free atom in the DFT code (1 atoms): 20 s on 8 vCPUs (AMD EPYC).", "rev-vdW-DF2 relaxation of a bulk metal in the DFT code (1 atoms): 8 s on 8 vCPUs (AMD EPYC).", "HSE06+D3(BJ) single point of a clean slab, with the search for lower states, in the DFT code (72 atoms): 817 s on 32 vCPUs (Intel Xeon).", "HSE06+D3(BJ) states of a free atom in the DFT code (1 atoms): 29 s on 8 vCPUs (AMD EPYC).", "HSE06+D3(BJ) single point of a clean slab, for its band edges, in the DFT code (72 atoms): 75 s on 32 vCPUs (Intel Xeon)."]}